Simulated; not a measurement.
{"material": "amorphous Ge₂₆Se₃₇Te₃₇", "family": "chalcogenide glasses", "design": {"Ge": 26, "As": 0, "Sb": 0, "Si": 0, "Ga": 0, "chalcogens": {"Te": 50, "Se": 50}}, "nominal_atomic_percent": {"Ge": 26, "Se": 37.0, "Te": 37.0}, "method": "One small cell of this glass, which a learned potential quenched from the melt. r²SCAN-D3 in the DFT code relaxed the atoms without spin, in a cell whose volume the potential had set, and HSE06 was run on the result. A gap lies between a cell's highest filled and lowest empty levels at Γ. The gap without tail states leaves about four orbitals per hundred atoms out of each band. The formation energy is from the elements' crystals, with no correction. The quench is many orders of magnitude faster than any real melt's, and the glass has no hydrogen or pores, so a deposited film may be denser or lighter. This composition may crystallise or unmix when it is really melted. In tests r²SCAN-D3 lowered the potential's resting cells by 20 to 75 meV/atom, so the potential's structures are approximate.", "check_against_measurements": "None of these values has been checked against measurements.", "atoms_in_the_cell": {"Ge": 21, "Se": 30, "Te": 30}, "shows_crystalline_order": false, "formation_energy_ev_per_atom": -0.063, "r2scan_gap_ev": 0.988, "r2scan_gap_without_tail_states_ev": 1.352, "hse06_gap_ev": 1.372, "hse06_gap_without_tail_states_ev": 1.777, "relaxation": {"converged": true, "steps": 24, "energy_change_ev": -3.408, "largest_force_left_ev_per_angstrom": 0.052}, "structure_from_the_learned_potential": {"cubic_cell_side_angstrom": 13.99, "positions_angstrom": {"Ge": [[13.969, 7.595, 3.185], [2.318, 6.134, 10.315], [8.416, 2.248, 11.554], [10.336, 11.4, 0.198], [5.727, 7.893, 5.192], [4.945, 0.704, 12.541], [6.587, 11.974, 0.103], [5.823, 10.987, 5.823], [11.212, 3.958, 12.972], [7.903, 11.384, 3.24], [8.069, 8.521, 0.946], [6.437, 4.202, 6.056], [12.672, 7.324, 6.021], [12.378, 6.472, 9.882], [9.15, 2.201, 4.747], [1.099, 5.209, 7.592], [1.427, 13.704, 12.161], [8.831, 6.253, 11.928], [6.535, 0.416, 6.373], [8.203, 4.159, 8.939], [0.468, 3.483, 12.167]], "Se": [[0.435, 11.527, 12.27], [5.868, 12.661, 4.119], [11.834, 6.773, 3.866], [1.436, 5.968, 2.19], [8.991, 0.343, 6.211], [3.411, 13.825, 10.909], [5.723, 6.314, 6.972], [11.413, 8.931, 7.256], [10.191, 9.463, 1.61], [4.598, 3.016, 12.883], [9.814, 2.099, 13.434], [4.936, 13.562, 0.656], [1.897, 3.927, 9.467], [6.311, 11.315, 11.849], [1.78, 7.356, 8.34], [8.638, 13.056, 0.607], [0.813, 8.167, 5.341], [7.474, 8.047, 12.687], [7.642, 9.472, 5.234], [12.66, 5.292, 7.406], [4.625, 6.288, 10.815], [6.976, 0.396, 11.337], [10.473, 6.087, 13.629], [7.27, 4.374, 11.58], [4.004, 9.476, 5.708], [9.559, 2.206, 9.495], [8.857, 4.29, 5.911], [1.62, 0.324, 0.477], [6.265, 10.084, 1.643], [12.177, 4.114, 10.745]], "Te": [[13.574, 1.112, 11.123], [5.24, 6.775, 2.898], [2.667, 7.202, 0.285], [11.452, 13.448, 3.321], [2.16, 4.323, 5.413], [1.689, 1.758, 6.339], [7.892, 6.39, 2.426], [12.263, 13.045, 7.32], [9.828, 12.645, 10.428], [0.896, 12.735, 8.13], [2.57, 2.741, 0.46], [11.543, 2.184, 3.72], [13.117, 3.41, 0.578], [0.723, 10.606, 9.9], [12.408, 12.934, 0.785], [2.192, 10.655, 2.138], [4.206, 9.909, 12.199], [7.537, 2.095, 2.704], [5.304, 2.997, 3.993], [8.721, 11.169, 8.384], [1.631, 0.682, 3.777], [11.825, 10.905, 5.621], [10.618, 10.423, 11.811], [4.886, 8.63, 9.858], [0.747, 6.893, 12.273], [13.667, 9.677, 1.667], [6.126, 12.219, 8.165], [9.675, 6.883, 9.551], [5.873, 2.671, 8.112], [1.699, 12.021, 4.485]]}}, "structure_relaxed_by_dft": {"cubic_cell_side_angstrom": 13.99, "positions_angstrom": {"Ge": [[0.077, 7.644, 2.994], [2.313, 6.171, 10.101], [8.47, 2.521, 11.733], [10.298, 11.587, 13.967], [5.491, 7.55, 4.865], [5.09, 0.833, 12.94], [6.54, 11.709, 13.881], [5.722, 10.666, 5.466], [11.481, 4.053, 12.976], [8.004, 11.271, 3.016], [8.132, 8.345, 0.716], [6.108, 3.951, 6.214], [12.436, 7.303, 5.773], [12.319, 6.499, 9.742], [9.183, 2.233, 5.441], [1.017, 5.28, 7.381], [1.54, 13.921, 12.517], [8.875, 6.242, 11.841], [5.918, 0.411, 6.295], [7.749, 4.287, 8.997], [0.541, 3.501, 11.939]], "Se": [[1.398, 11.532, 12.693], [5.922, 12.423, 3.901], [12.039, 6.415, 3.579], [2.015, 6.394, 2.108], [8.356, 0.274, 6.447], [3.422, 0.738, 11.277], [5.081, 6.049, 6.671], [11.101, 8.692, 6.982], [10.2, 9.47, 1.139], [5.058, 2.723, 0.353], [10.1, 2.169, 13.392], [4.716, 13.014, 0.524], [1.743, 3.973, 9.239], [6.68, 11.178, 11.651], [1.85, 7.399, 8.119], [8.405, 12.895, 0.821], [0.626, 8.136, 5.282], [7.447, 8.015, 12.497], [7.435, 8.978, 5.153], [12.574, 5.35, 7.388], [4.597, 6.302, 10.683], [7.056, 0.615, 11.621], [10.641, 6.221, 13.419], [7.232, 4.49, 12.135], [3.844, 9.253, 5.162], [9.391, 2.544, 9.589], [8.492, 4.382, 6.414], [1.747, 0.488, 0.875], [6.371, 9.856, 1.502], [12.284, 4.076, 10.703]], "Te": [[13.563, 1.006, 11.351], [5.473, 6.305, 2.572], [2.668, 7.686, 0.004], [11.669, 13.877, 3.894], [1.576, 4.419, 4.98], [2.859, 2.144, 5.793], [8.173, 6.217, 2.244], [12.737, 12.619, 7.97], [9.611, 12.784, 9.585], [1.586, 12.125, 8.233], [2.45, 2.9, 0.602], [11.708, 2.109, 5.724], [13.383, 3.974, 0.632], [1.112, 10.389, 10.301], [12.258, 12.853, 0.93], [1.883, 11.045, 1.991], [4.118, 10.367, 11.251], [8.262, 2.575, 3.042], [5.633, 2.428, 4.098], [8.473, 10.945, 7.956], [0.689, 0.537, 4.455], [11.721, 11.5, 5.762], [10.4, 10.844, 11.451], [5.074, 8.5, 9.461], [0.789, 7.116, 12.045], [13.426, 9.848, 1.732], [5.687, 11.597, 7.932], [9.649, 6.878, 9.434], [5.542, 2.545, 8.279], [1.633, 11.975, 4.622]]}}, "run_times": ["a learned potential's quench at 0.5 K/ps in LAMMPS, 4 melts to a run, 4 runs (400 atoms): 6,082 to 6,176 s each on 4 vCPUs (AMD EPYC).", "a learned potential's quench of 6 small cells in LAMMPS (81 atoms): 216 s on 4 vCPUs (AMD EPYC).", "r²SCAN-D3 relaxation, 6 runs (81 atoms): 276 to 402 s each on 16 vCPUs (Intel Xeon).", "r²SCAN-D3 single point, 6 runs (81 atoms): 10 to 20 s each on 16 vCPUs (AMD EPYC, Intel Xeon).", "HSE06 single point, 6 runs (81 atoms): 37 to 50 s each on 16 vCPUs (AMD EPYC, Intel Xeon)."]}